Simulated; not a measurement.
{"formula": "AgSn4(PO4)6", "space_group": "P-1", "property": "effective masses", "method": {"name": "r²SCAN without spin–orbit coupling or phonons, as the bare bands' conductivity masses, averaged over each edge's carriers at 300 K", "program": "The DFT code and BoltzTraP2 26.3.1", "known_error": "We have no test on magnets or on bands as narrow as its electrons' and holes', whose masses depend strongly on the functional, and whose real carriers often hop as small polarons."}, "notes": ["A carrier's mass is the harmonic mean over directions.", "The distance to the next band is the least at one k-point, among the states within 0.1 eV of the edge.", "A density-of-states mass is that of one band with both spins which would hold as many carriers.", "The moments are held in their order, which a real crystal may have lost at 300 K. Another order, even of nearly the same energy, can halve or double a heavy mass.", "Coordinates of k are in the reciprocal axes of the conventional cell.", "The remaining notes are on the crystal's structure and ground state.", "r²SCAN can choose the wrong magnetic order, or give one to a crystal that really has none."], "caution": "Some of these results are doubtful; see the notes after them.", "structure": {"cell": {"a": 8.413, "b": 8.475, "c": 8.829, "alpha": 89.48, "beta": 62.16, "gamma": 60.27}, "sites": [["Ag", "1a", 0, 0, 0], ["Sn", "2i", 0.291, 0.3584, 0.0609], ["Sn", "2i", 0.2961, 0.8535, 0.5603], ["P", "2i", 0.2135, 0.7537, 0.2342], ["P", "2i", 0.2165, 0.5375, 0.7507], ["P", "2i", 0.4981, 0.0374, 0.2497], ["O", "2i", 0.0006, 0.0987, 0.76], ["O", "2i", 0.0303, 0.5154, 0.8052], ["O", "2i", 0.1507, 0.7374, 0.7276], ["O", "2i", 0.1931, 0.8246, 0.4038], ["O", "2i", 0.2404, 0.5625, 0.2298], ["O", "2i", 0.2731, 0.524, 0.8941], ["O", "2i", 0.3322, 0.1769, 0.2081], ["O", "2i", 0.3396, 0.159, 0.886], ["O", "2i", 0.364, 0.8898, 0.7504], ["O", "2i", 0.369, 0.0289, 0.4385], ["O", "2i", 0.3864, 0.7551, 0.0663], ["O", "2i", 0.4101, 0.3872, 0.5724]], "relaxed_in": "r²SCAN", "starting_structure": "a guess, made by putting other elements into another crystal's structure, and relaxing or resizing it with learned potentials"}, "values": {"electron_mass_mₑ": 5.5, "electron_masses_by_direction_mₑ": {"at 16° from a": 3.5, "at 16° from [01−1]": 5.2, "at 20° from [1−1−1]": 16}, "electron_density_of_states_mass_mₑ": 2.8, "effective_density_of_conduction_states_at_300_K_per_cm3": 1.2e+20, "conduction_bottom_at": "zone-boundary point k = (0.5, 0, 0)", "distance_to_the_next_conduction_band_of_its_spin_eV": 4.32, "distance_to_the_conduction_bottom_of_the_other_spin_eV": 4.02, "hole_mass_mₑ": 6.7, "hole_masses_by_direction_mₑ": {"at 23° from the normal to the ac plane": 3.9, "at 4° from [10−1]": 6.6, "at 23° from [1−11]": 27}, "hole_density_of_states_mass_mₑ": 4.2, "effective_density_of_valence_states_at_300_K_per_cm3": 2.2e+20, "valence_top_at": "zone-boundary point k = (0.5, 0, 0.5)", "distance_to_the_next_valence_band_of_its_spin_eV": 0.01, "distance_to_the_valence_top_of_the_other_spin_eV": 0.08}, "ground_state": {"method": "r²SCAN", "program": "dft", "energy_above_hull_meV_per_atom": 16, "magnetic_order": "ferromagnetic", "kind_of_order_is_decided_in_this_method": false}, "notes_on_the_results": {"notes": ["The gap of these bands, 0.26 eV, is well under HSE06's, 1.20, so their edges may be other states than the real ones, or have other shapes.", "The remaining notes are on the crystal's structure and ground state.", "The crystal's relaxation began in space group R-3 with 35 atoms in the primitive cell, and didn't keep that symmetry.", "The magnetic order is undecided, since the lowest states are too close to rank with confidence. The spins lie 8.4 Å or more apart and hardly couple, so they would be paramagnetic at all but the lowest temperatures.", "Without a U, the gap in r²SCAN of a compound with moments on an open d shell can be several times too narrow."]}, "run_times": {"this_property": ["r²SCAN single point with band energies, 4 runs (35 atoms, 100 k-points, spin-polarised): from 65 s (bands at 63 k-points) to 2.0 min (bands at 320 k-points) on 16 vCPUs (AMD EPYC), summing to 6.8 min.", "BoltzTraP2, band interpolation and Boltzmann transport (35 atoms, 17 bands, 316 irreducible k-points): 7 s on 4 vCPUs (AMD EPYC).", "Together these used 1.8 vCPU-hours."]}}